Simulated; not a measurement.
{"formula": "HfPt7Ge2", "space_group": "I4/mmm", "property": "plasma frequency and Fermi velocity", "method": {"name": "r²SCAN", "program": "The DFT code and BoltzTraP2 26.3.1", "known_error": "In our tests on 28 metals, its plasma frequencies missed the measured ones by 13% in the median and were mostly too high, most of all in the magnets Fe and FeSn, at 1.7 and 2.6 times the measured."}, "notes": ["BoltzTraP2 interpolated the bands from 157 irreducible k-points. The sums over the Fermi surface are at 300 K, without spin–orbit coupling. The plasma frequency is Drude's, unscreened. All electrons are taken to have one mean free path λ, which isn't calculated. Correlations that make electrons heavier are left out."], "values": {"plasma_frequency_eV": 4.22, "rms_fermi_velocity_1e5_m_per_s": 6.65, "resistivity_times_mean_free_path_1e-16_ohm_m2": 19.9, "lowest_plasma_frequency_eV": 3.8, "highest_plasma_frequency_eV": 4.42, "resistivity_times_mean_free_path_along_best_axis_1e-16_ohm_m2": 18.8, "resistivity_times_mean_free_path_along_worst_axis_1e-16_ohm_m2": 22.3}, "structure": {"cell": {"a": 4.022, "c": 20.251}, "sites": [["Hf", "2a", 0, 0, 0], ["Pt", "2b", 0, 0, 0.5], ["Pt", "4d", 0, 0.5, 0.25], ["Pt", "8g", 0, 0.5, 0.0984], ["Ge", "4e", 0, 0, 0.3256]], "relaxed_in": "r²SCAN", "starting_structure": "a guess, made by putting other elements into another crystal's structure, and relaxing or resizing it with learned potentials"}, "ground_state": {"method": "r²SCAN", "program": "dft", "energy_above_hull_meV_per_atom": 17, "magnetic_order": "none"}, "notes_on_the_results": {"notes": ["The plasma frequency is 4.42 eV in the ab plane and 3.80 along c, with a root mean square of 4.22. On their own k-mesh, these sums have 0.25 states per eV and atom at the Fermi level.", "The resistivity times λ is 18.8 × 10⁻¹⁶ Ω m² in the ab plane and 22.3 along c, with a harmonic mean of 19.9."]}, "run_times": {"this_property": ["r²SCAN single point with band energies (10 atoms, 256 k-points, bands at 60 k-points): 22 s on 4 vCPUs (AMD EPYC).", "r²SCAN single point with band energies, 2 runs (10 atoms, 256 k-points): 10 s (bands at 157 k-points) and 18 s (bands at 320 k-points) on 16 vCPUs (AMD EPYC).", "BoltzTraP2, band interpolation and Boltzmann transport, 2 runs (10 atoms, 7 bands): 7 s (60 irreducible k-points) and 8 s (157 irreducible k-points) on 4 vCPUs (AMD EPYC).", "Together these used 9.9 vCPU-minutes."]}}